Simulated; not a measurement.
{"series": "Diffusion of Ti in place of Al, with one Al vacancy, along grain boundaries of CoAl (CsCl type)", "what_changes": "the boundary", "about": "These values are gathered from the members' own records, and the series may have further members that aren't given here. A pair of members is compared in the methods that have both. The methods disagree on it if two put it in opposite orders, each by more than any stated margin, and it's otherwise too close to tell if one is within that margin. Signs are counted likewise. A percentage is null where the mean size is within the margin. Agreement between methods doesn't show that they're right.", "quantities": [{"quantity": "migration barrier in the easiest direction, in eV", "methods_and_checks": ["Each migration barrier counts from the lowest state in its own cell, so a boundary that binds the mover can have a higher one than the crystal and still carry more. A migration barrier leaves out the cost of forming the defect. Antisites weren't sought beside a guest, while one of the host's own defects stands for any small group that was found with that atom less or more. Too few measurements could be compared to pass or fail our migration barriers in conducting compounds. The mean error of r²SCAN was 1.56 eV for 3 loosely measured activation energies of guests in films of TiN (205% of their size, with all of ours too high). Such measurements disagree widely, and a film may have open gaps between its grains."], "members": [{"member": "Σ3 (112)[1-10] symmetric tilt boundary"}, {"member": "Σ5 (310)[001] symmetric tilt boundary"}, {"member": "Σ9 (221)[1-10] symmetric tilt boundary"}]}, {"quantity": "segregation energy of the lowest state, in eV (negative where it's bound)", "methods_and_checks": ["Each migration barrier counts from the lowest state in its own cell, so a boundary that binds the mover can have a higher one than the crystal and still carry more. A migration barrier leaves out the cost of forming the defect. Antisites weren't sought beside a guest, while one of the host's own defects stands for any small group that was found with that atom less or more. Too few measurements could be compared to pass or fail our migration barriers in conducting compounds. The mean error of r²SCAN was 1.56 eV for 3 loosely measured activation energies of guests in films of TiN (205% of their size, with all of ours too high). Such measurements disagree widely, and a film may have open gaps between its grains. "], "members": [{"member": "Σ3 (112)[1-10] symmetric tilt boundary"}, {"member": "Σ5 (310)[001] symmetric tilt boundary"}, {"member": "Σ9 (221)[1-10] symmetric tilt boundary"}]}, {"quantity": "migration barrier in the easiest direction less the perfect crystal's, in eV", "methods_and_checks": ["Each migration barrier counts from the lowest state in its own cell, so a boundary that binds the mover can have a higher one than the crystal and still carry more. A migration barrier leaves out the cost of forming the defect. Antisites weren't sought beside a guest, while one of the host's own defects stands for any small group that was found with that atom less or more. Too few measurements could be compared to pass or fail our migration barriers in conducting compounds. The mean error of r²SCAN was 1.56 eV for 3 loosely measured activation energies of guests in films of TiN (205% of their size, with all of ours too high). Such measurements disagree widely, and a film may have open gaps between its grains."], "members": [{"member": "Σ3 (112)[1-10] symmetric tilt boundary"}, {"member": "Σ5 (310)[001] symmetric tilt boundary"}, {"member": "Σ9 (221)[1-10] symmetric tilt boundary"}]}, {"quantity": "activation energy of that mover's dilute flux in the easiest direction less the perfect crystal's, in eV (with the segregation energy counted)", "methods_and_checks": ["Each migration barrier counts from the lowest state in its own cell, so a boundary that binds the mover can have a higher one than the crystal and still carry more. A migration barrier leaves out the cost of forming the defect. Antisites weren't sought beside a guest, while one of the host's own defects stands for any small group that was found with that atom less or more. Too few measurements could be compared to pass or fail our migration barriers in conducting compounds. The mean error of r²SCAN was 1.56 eV for 3 loosely measured activation energies of guests in films of TiN (205% of their size, with all of ours too high). Such measurements disagree widely, and a film may have open gaps between its grains. "], "members": [{"member": "Σ3 (112)[1-10] symmetric tilt boundary"}, {"member": "Σ5 (310)[001] symmetric tilt boundary"}, {"member": "Σ9 (221)[1-10] symmetric tilt boundary"}]}]}